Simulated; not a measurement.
{"formula": "FeAt3O9", "space_group": "P6_3", "property": "Bader charges", "method": {"name": "r²SCAN, with Bader's analysis of the density", "program": "our DFT code", "known_error": "In our tests on over 100 crystals, our DFT code's and VASP's mean charges of an element differed by 0.01 e in the median, and by about 0.3 e at most, in perchlorates, where our DFT code's match a calculation with all the electrons."}, "notes": ["Sites are numbered by element in the order of the structure's list, and are given only where an element's atoms differ by 0.05 e or more.", "A Bader charge is not an oxidation state: in a salt it's usually smaller, and in an alloy it also counts how the atoms share the space.", "Our own script averages the atoms' charges, and gives any maximum of the density on a bond between two like atoms of a non-metal or metalloid to those atoms.", "The values leave out spin–orbit coupling.", "The remaining notes are on the crystal's structure and ground state.", "Nearly all the compounds of At from which the hull is built are copies of like elements' compounds, so a missing competing phase is likelier than usual.", "Spin–orbit coupling, left out unless a result names it, is strong in At. In our r²SCAN tests it raised four astatides' formation energies by 0.2 eV per At atom, lowered KAtF₄'s by as much, and narrowed the astatides' gaps by up to 0.9 eV.", "With spin–orbit coupling a gap in r²SCAN is usually too narrow, so it needn't be nearer the real one than the gap without.", "r²SCAN can choose the wrong magnetic order, or give one to a crystal that really has none."], "caution": "The crystal's structure or ground state is in some doubt; see the notes after the results.", "values": {"mean_charges_e": {"Fe": 1.9, "At": 2.78, "O": -1.14}, "charges_of_unlike_sites_e": {"O1": -1.09, "O2": -1.18, "O3": -1.14}, "mean_basin_volumes_Å3": {"Fe": 7.5, "At": 15.8, "O": 14.2}}, "structure": {"cell": {"a": 9.064, "c": 5.136}, "sites": [["Fe", "2b", "1/3", "2/3", 0], ["At", "6c", 0.0315, 0.3416, 0.4238], ["O", "6c", 0.0862, 0.2277, 0.1513], ["O", "6c", 0.1228, 0.5638, 0.2202], ["O", "6c", 0.1924, 0.7254, 0.7663]], "relaxed_in": "r²SCAN", "starting_structure": "a guess, made by putting other elements into another crystal's structure, with its cell estimated from like compounds, by learned potentials and a fit to DFT's volumes"}, "ground_state": {"method": "r²SCAN", "program": "our DFT code", "energy_above_hull_meV_per_atom": 7, "magnetic_order": "antiferromagnetic"}, "notes_on_the_results": {"notes": ["The remaining notes are on the crystal's structure and ground state.", "The ground state's band edges weren't searched for again with spin–orbit coupling, so its gap with that may be too wide.", "Without a U, the gap in r²SCAN of a compound with moments on an open d shell can be several times too narrow."]}, "run_times": {"this_property": ["Our DFT code, r²SCAN single point with Bader charges (26 atoms, 128 k-points, spin-polarised): 97 s on 16 vCPUs (Intel Xeon)."]}}